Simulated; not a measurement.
{"formula": "SnBi3", "space_group": "R-3m", "property": "surface energy and work function", "of": {"face": "(1 0 -1 1)", "termination": "SnBi, with 2 Bi at 0.17 Å beneath it as cut"}, "method": {"name": "r²SCAN+rVV10 on a slab", "program": "dft"}, "notes": ["The cut breaks 4.8 Bi–Bi (3.44 Å) and 4.8 Sn–Bi (3.06 Å) bonds per nm², for the two new faces together.", "The slab is bare and stoichiometric. A learned potential (PET-OMat) chose its cut and starting positions, from which r²SCAN+rVV10 relaxed it.", "The values leave out spin–orbit coupling."], "caution": "Some of these results are doubtful; see the notes after them.", "structure": {"cell": {"a": 8.876, "c": 11.759}, "sites": [["Sn", "6c", 0, 0, 0.2369], ["Bi", "18h", 0.1655, 0.8345, 0.5701]], "relaxed_in": "r²SCAN+rVV10", "starting_structure": "a guess, made by putting other elements into another crystal's structure, and relaxing or resizing it with learned potentials", "slab": {"atoms": 24, "thickness_A": 19.3, "surface_cell": {"a": 6.45, "b": 6.45, "gamma": 93.1}}}, "values": {"surface_energy_J_per_m2": null, "work_function_eV": null}, "ground_state": {"method": "r²SCAN+rVV10", "program": "dft", "energy_above_hull_meV_per_atom": 62, "magnetic_order": "none"}, "notes_on_the_results": {"notes": ["More than 3.5 Å below the face, neighbouring atoms move 0.5 Å against each other as the slab relaxes, so it may no longer be a piece of this crystal. So its figures are unreliable, and none is given as a value.", "The remaining notes are on the crystal's structure and ground state.", "Spin–orbit coupling takes the ground state's density of states at the Fermi level from 0.37 to 0.47 per eV per atom."], "on_the_method": {"known_error": "None applies, since it gives no value."}}, "run_times": {"this_property": ["The learned potential PET-OMat, first guess at the structure, which DFT may not use (8 atoms): 7 s on 4 vCPUs (AMD EPYC).", "The learned potential PET-OMat, screening and relaxations of candidate slabs, 3 runs (at most 112 atoms): from 52 s (1 face) to 5.6 min (12 faces) on 16 vCPUs (AMD EPYC), summing to 7.8 min.", "r²SCAN+rVV10 relaxation in a fixed cell, 5 runs (24 atoms, cell with vacuum): from 42 s (24 k-points, 9 steps) to 1.7 min (36 k-points, 11 steps) on 16 vCPUs, summing to 5.7 min.", "r²SCAN+rVV10 single point, 8 runs: from 14 s (8 atoms, 882 k-points) to 2.0 min (24 atoms, 54 k-points, cell with vacuum) on 16 vCPUs, summing to 7.3 min.", "Together these used 5.6 vCPU-hours.", "These runs were for 5 cuts of its faces together."]}}